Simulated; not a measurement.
{"formula": "Cs2TcO4", "space_group": "Pnma", "property": "orbital make-up of the electronic states", "method": {"name": "r²SCAN, with Löwdin's projections of the states", "program": "our DFT code", "known_error": "In our tests on 61 crystals, our DFT code and VASP agreed within 0.05 eV on a centre and 1 point on a share nine times in ten, but another choice of orbitals often changes a share by 10 to 60% of itself, and typically moves a centre by 0.1 eV, or by 0.3 for an early metal's d and 0.7 for a metal's p."}, "notes": ["Our DFT code projects the states on free atoms' orbitals, made orthogonal by Löwdin's method, and our own script averages over energy, so counts and shares are approximate.", "A shell's centre is the mean energy of the middle 80% of its filled states, over all its element's atoms, and its marks are the means around their 10% and 90% points. Its count includes its share of the bonds, so a formally empty shell has one too.", "What a shell has below the lowest energy that is counted, as in the 2s bands of N, O and F, is left out, so its count can be short.", "Energies are from the valence-band top, and states are counted down to −12 eV, or −17 for Cs 5p. A shell may have gaps between its marks, so its centre is a mean and needn't be a level. Weight in a distant band can pull a mark far out, and the centre too.", "The shares of the highest filled and the lowest empty state are means over any states that are degenerate with them. Those within 0.3 eV can differ, since a flatter band nearby can outweigh that state.", "The rest of the states lies in shells that aren't named, such as most elements' outer s, or in no orbital, as between the atoms. Most metals' empty p shells aren't projected on, so their neighbours' counts and shares take in part of that weight.", "The empty d shell of Cs isn't projected on, so the other atoms' shares take in part of that weight.", "These states are calculated without spin–orbit coupling, which would split Cs 5p.", "The remaining notes are on the crystal's structure and ground state.", "r²SCAN can choose the wrong magnetic order, or give one to a crystal that really has none."], "caution": "The crystal's structure or ground state is in some doubt; see the notes after the results.", "values": {"filled_shells": {"Cs 5p": {"electrons_per_atom": 5.9, "centre_eV": -9.15, "lower_mark_eV": -9.5, "upper_mark_eV": -8.2}, "Tc 4d": {"electrons_per_atom": 4.5, "centre_eV": -6.45, "lower_mark_eV": -7.1, "upper_mark_eV": -2.7}, "O 2p": {"electrons_per_atom": 4.9, "centre_eV": -4.62, "lower_mark_eV": -6.8, "upper_mark_eV": -3.4}}, "shares_within_0.3_eV_of_the_valence_band_top_percent": {"O 2p": 48, "Tc 4d": 47, "the rest": 6}, "shares_within_0.3_eV_of_the_conduction_band_bottom_percent": {"Tc 4d": 49, "O 2p": 45, "the rest": 6}, "shares_of_the_highest_filled_state_percent": {"O 2p": 49, "Tc 4d": 47, "the rest": 4}, "shares_of_the_lowest_empty_state_percent": {"Tc 4d": 49, "O 2p": 43, "the rest": 7}}, "structure": {"cell": {"a": 8.553, "b": 6.485, "c": 11.499}, "sites": [["Cs", "4c", 0.0072, 0.25, 0.2048], ["Cs", "4c", 0.3345, 0.25, 0.9128], ["Tc", "4c", 0.2755, 0.25, 0.5786], ["O", "4c", 0.1987, 0.25, 0.4353], ["O", "4c", 0.4801, 0.25, 0.5973], ["O", "8d", 0.2067, 0.0181, 0.6412]], "relaxed_in": "r²SCAN", "starting_structure": "a guess, made by putting other elements into another crystal's structure, and relaxing or resizing it with learned potentials"}, "ground_state": {"method": "r²SCAN", "program": "our DFT code", "energy_above_hull_meV_per_atom": 0, "magnetic_order": "antiferromagnetic", "kind_of_order_is_decided_in_this_method": false}, "notes_on_the_results": {"notes": ["The highest energy at which Cs 5p holds most of the states is −8.65 eV, and the next band begins 1.65 eV above that.", "The remaining notes are on the crystal's structure and ground state.", "The magnetic order is undecided, since the lowest states are too close to rank with confidence.", "Without a U, the gap in r²SCAN of a compound with moments on an open d shell can be several times too narrow."]}, "run_times": {"this_property": ["Our DFT code, r²SCAN single point with density of states (28 atoms, 60 k-points, 315-point k-mesh for the density of states, spin-polarised): 6.3 min on 16 vCPUs (Intel Xeon)."]}}